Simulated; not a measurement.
{"material": "Pm-3n Nb₃Au(100) on P-1 HfZrO₄(001) [baddeleyite (001)]", "family": "metals on semiconductors and insulators", "design": {"substrate": "HfZrO4", "film": "Nb3Au", "fit": 1}, "method": "One abrupt interface between two stoichiometric slabs in vacuum, at 0 K, with the film strained to the substrate. Indices are on the axes of each space group's standard setting. Each crystal was relaxed beforehand in r²SCAN+rVV10 in VASP. The learned potential PET-MAD ranked its faces and endings, and with D3 chose the arrangement, and but for magnetic metals and some other magnets set the film's thinning and inner displacements and each slab's far face, which DFT holds as they are. r²SCAN+rVV10 in our DFT code (PAW, 480 eV, dipole correction) relaxed up to 6 Å on each side of the interface, and the same atoms of each slab alone, for up to three pairs of endings. The values are those of the pair with the highest work of separation less the cost of its two cuts, which is the potential's less what the bare slabs gain in DFT. Band edges are those of the unstrained bulk crystals in HSE06, plus any spin–orbit shift from r²SCAN in VASP, lined up by the atoms' potentials in each slab's middle, and followed to the interface along any field there.", "check_against_measurements": {"summary": "The barriers were compared with published measurements on 249 pairs, whatever face was measured and with a pair's two barriers related by its measured gap, and were 0.45 eV off for electrons and 0.53 for holes (root mean square), with the largest misses on wide gaps. Their differences between two substrates under one metal beat predicting none, though for electrons only narrowly without the gaps of over 5 eV, but those between two metals on one substrate didn't: they were 0.44 eV off against 0.38, though 70% of those measured at 0.2 eV or more had the right sign. The works were compared with those of 62 pairs, mostly from liquid drops on ceramics or glass and then raised by 28% (the median by which the solid metals' calculated surface energies exceed their liquids' measured surface tensions), and were 0.76 J/m² too high on average, most of all on nitrides, SiC and diamond, and their differences were worse than predicting none (1.04 against 0.54 J/m²). The dipole is unchecked. Where two metals' barriers were calculated to differ by 0.65 eV or more, the measured difference was typically a third of that, so a ranking of metals is the calculation's, and may not hold in real contacts. The 25 electron barriers that were calculated at 0.6 eV or less, with 1.5 eV or more for holes, were 0.5 eV too low on average. About a fifth of the library was added after this comparison: most of its magnets, ordered alloys and semimetals, every crystal of over 24 atoms, and those with Pr, Nd or a noble gas. Eleven electron barriers with those metals, seven of them Cr's, were then 0.77 eV off, or 0.43 without Cr on BN, which was 2.2 eV too low. Three more were stopped unfinished.", "properties": {"electron barrier": {"bar": "missed, with an error in a change of substrate of 0.63 eV, against a bar of 0.40 and 1.31 for predicting no change", "least_change_taken_as_resolved": "0.65 eV"}, "hole barrier": {"bar": "missed, with an error in a change of substrate of 0.80 eV, against a bar of 0.40 and 1.71 for predicting no change", "least_change_taken_as_resolved": "0.8 eV"}}, "failed": {"a barrier's change between two metals on one substrate": "an error of 0.44 eV, against a bar of 0.40 and 0.38 for predicting no change", "work of separation": "an error in a change of 1.04 J/m², against a bar of 0.45 and 0.54 for predicting no change"}}, "known_limit": "Against measurements of liquid metals on crystals with a gap, this method's works of separation did worse than predicting no change. They are those of ideal, clean faces, and can be many times the measured ones, above all on diamond, SiC and nitrides.", "warnings": ["HfZrO₄ is a small ordered cell, which stands for a crystal whose mixed atoms are usually disordered. Its gap and band edges may differ from a random one's by a few tenths of an eV.", "Nothing tests how far the two crystals would react in time, or whether this interface could be grown. Other faces, endings or oxygen contents can give very different values."], "caution": "Some of these results are doubtful; see the notes after them.", "substrate": {"formula": "HfZrO4", "space_group": "P-1", "lattice_lengths_A": [5.118, 5.194, 5.295], "face": "(001)", "cells_in_the_ending": 1, "outer_planes_before_relaxing": "O, HfO at 0.8 Å, ZrO at 1.5 Å, O₂ at 2.5 Å (the cut goes through a plane of O₂, and leaves it partly filled, with O)", "on_the_relaxed_bare_face": "each element's outermost atom lies at a depth of 0.0 Å for O, 0.9 Å for Hf and 1.1 Å for Zr", "hse06_gap_eV": 5.37, "r2scan_rvv10_gap_without_spin_orbit_coupling_eV": 4.29, "spin_orbit_coupling_included": true, "bare_ionisation_energy_eV": 8.36, "bare_electron_affinity_eV": 2.99}, "film": {"formula": "Nb3Au", "space_group": "Pm-3n", "lattice_lengths_A": [5.203, 5.203, 5.203], "face": "(100)", "cells_in_the_ending": 1, "outer_planes_before_relaxing": "Nb, Nb₂Au at 1.3 Å, Nb at 2.6 Å", "on_the_relaxed_bare_face": "each element's outermost atom lies at a depth of 0.0 Å for Nb and 1.0 Å for Au", "note": "The lattice lengths are the unstrained crystal's, and the bare levels the strained film's.", "bare_work_function_eV": 3.81}, "fit": "1 cell of Nb₃Au(100) on 1 of HfZrO₄(001), with [001] along [100], in 26.6 Å² and 68 atoms; the film is strained by −0.2% and −1.7% in the plane and +0.8% along its normal", "values": {"electron_barrier_eV": 0.89, "hole_barrier_eV": 4.48, "work_of_separation_J_per_m2": 2.72, "shortest_distance_across_A": 2.17, "interface_dipole_eV": -0.07}, "standard_errors": {"work_of_separation_J_per_m2": 0.04, "interface_dipole_eV": 0.03}, "definitions": {"electron_barrier_eV": "The substrate's conduction edge less the Fermi level.", "hole_barrier_eV": "The Fermi level less the substrate's valence edge.", "work_of_separation_J_per_m2": "The energy to part the interface into two relaxed slabs, with the film still strained.", "shortest_distance_across_A": "The shortest distance between an atom of the substrate and one of the film.", "interface_dipole_eV": "How far joining raises the film's levels against the substrate's, from where a common vacuum level puts them.", "standard_errors": "Rough allowances for tied endings, a field in a slab, charge in r²SCAN's bands or a semimetal's gap on the k-mesh. They aren't statistical, and leave out the method's own error."}, "search": ["the learned potential PET-MAD, with D3's dispersion, relaxed 32 placings of 4 pairs of endings, and has a work of separation of 2.98 J/m² for this one", "HfZrO₄ ends, before relaxing and in one cell of its face, in O, HfO at 0.8 Å, ZrO at 1.5 Å, O₂ at 2.5 Å (the cut goes through a plane of O₂, and leaves it partly filled, with O)", "Nb₃Au ends, before relaxing and in one cell of its face, in Nb, Nb₂Au at 1.3 Å, Nb at 2.6 Å", "HfZrO₄'s indices are on its ordered cell's axes, and its (001) is the (001) face of its parent baddeleyite"], "other_endings": ["in the same DFT with HfZrO₄ ending in O, ZrO at 0.8 Å, HfO at 1.6 Å, O₂ at 2.5 Å (the cut goes through a plane of O₂, and leaves it partly filled, with O), which ranks 0.02 J/m² behind: electron barrier 0.88 eV, hole barrier 4.48 eV, dipole +0.00 eV and work of separation 2.65 J/m², with a bare ionisation energy of 8.30 eV for HfZrO₄ and Nb–O nearest across (its joined cell's furthest atom, of Nb, moved 0.38 Å)", "in the same DFT with HfZrO₄ ending in O, ZrO at 0.8 Å, HfO at 1.6 Å, O₂ at 2.5 Å (the cut goes through a plane of O₂, and leaves it partly filled, with O) and Nb₃Au ending in Nb₂Au, Nb at 1.3 Å, Nb₂Au at 2.6 Å, which ranks 0.67 J/m² behind: electron barrier 1.17 eV, hole barrier 4.20 eV, dipole +0.48 eV and work of separation 1.98 J/m², with a bare ionisation energy of 8.30 eV for HfZrO₄, a bare work function of 4.58 eV for Nb₃Au and Nb–O nearest across (its joined cell's furthest atom, of Nb, moved 0.48 Å)", "another pair of endings ties with the first, in this ranking or in the potential's alone, so its values could have come first"], "bonding": "shortest distance across 2.17 Å (Nb–O, the film's atom first); contacts within 1.17 times their covalent radii and 0.7 Å of both atoms' shortest: Nb–O 18.8 per nm² at 2.17–2.40 Å, Nb–Hf 3.8 per nm² at 2.95 Å, Au–Hf 3.8 per nm² at 3.00 Å", "structure": {"cell_A": [[5.118, 0.0, 0.0], [0.012, 5.194, 0.0], [0.0, 0.0, 46.08]], "symbols": "O O Hf Zr O O O O Zr Hf O O O O Hf Zr O O O O Zr Hf O O O O Hf Zr O O O O Zr Hf O O O O Hf Zr O O O O Zr Hf O O Nb Nb Au Nb Nb Nb Au Nb Nb Nb Au Nb Nb Nb Au Nb Nb Nb Au Nb", "substrate_atoms": 48, "positions_from_the_learned_potential_A": [[3.24, 4.13, 6.66], [0.47, 1.61, 6.98], [2.01, 2.87, 7.59], [4.38, 0.22, 7.79], [0.77, 4.18, 8.33], [2.8, 1.34, 8.72], [3.16, 3.84, 9.24], [5.11, 0.97, 9.76], [1.68, 5.0, 10.16], [3.93, 2.41, 10.54], [0.48, 3.55, 10.9], [2.36, 1.33, 11.49], [2.82, 3.97, 11.81], [4.67, 1.77, 12.48], [1.28, 2.84, 12.75], [3.49, 0.25, 13.18], [0.11, 4.36, 13.46], [1.91, 1.38, 14.17], [2.42, 3.87, 14.39], [4.22, 0.89, 15.1], [0.84, 5.0, 15.37], [3.05, 2.41, 15.8], [4.78, 3.48, 16.08], [1.48, 1.3, 16.78], [1.98, 3.94, 17.0], [3.81, 1.76, 17.7], [0.41, 2.83, 17.98], [2.62, 0.24, 18.41], [4.36, 4.34, 18.68], [1.04, 1.37, 19.39], [1.56, 3.86, 19.61], [3.35, 0.88, 20.32], [5.09, 4.99, 20.6], [2.19, 2.4, 21.02], [3.91, 3.47, 21.3], [0.63, 1.3, 22.02], [1.12, 3.95, 22.23], [2.94, 1.75, 23.0], [4.67, 2.83, 23.19], [1.76, 0.21, 23.61], [3.48, 4.32, 23.98], [0.23, 1.35, 24.59], [0.72, 3.86, 24.8], [2.48, 0.8, 25.81], [4.32, 5.0, 25.87], [1.35, 2.47, 26.18], [3.07, 3.53, 26.76], [0.06, 1.21, 27.17], [4.37, 3.37, 39.29], [4.37, 0.65, 39.29], [1.81, 2.01, 39.42], [1.82, 4.61, 38.25], [0.53, 2.01, 36.84], [3.09, 2.01, 36.84], [4.38, 4.6, 36.77], [1.82, 4.61, 35.57], [4.36, 3.32, 34.22], [4.36, 0.71, 34.22], [1.81, 2.01, 34.22], [1.82, 4.62, 32.93], [0.52, 2.03, 31.67], [3.09, 2.04, 31.68], [4.39, 4.57, 31.57], [1.82, 4.8, 30.29], [4.32, 3.47, 28.63], [4.36, 0.79, 29.12], [1.8, 2.27, 29.18], [1.7, 4.96, 27.7]], "relaxed_positions_A": [[3.24, 4.13, 6.66], [0.47, 1.61, 6.98], [2.01, 2.87, 7.59], [4.38, 0.22, 7.79], [0.77, 4.18, 8.33], [2.8, 1.34, 8.72], [3.16, 3.84, 9.24], [5.11, 0.97, 9.76], [1.68, 5.0, 10.16], [3.93, 2.41, 10.54], [0.48, 3.55, 10.9], [2.36, 1.33, 11.49], [2.82, 3.97, 11.81], [4.67, 1.77, 12.48], [1.28, 2.84, 12.75], [3.49, 0.25, 13.18], [0.11, 4.36, 13.46], [1.91, 1.38, 14.17], [2.42, 3.87, 14.39], [4.22, 0.89, 15.1], [0.84, 5.0, 15.37], [3.05, 2.41, 15.8], [4.78, 3.48, 16.08], [1.48, 1.3, 16.78], [1.98, 3.94, 17.0], [3.81, 1.76, 17.7], [0.41, 2.83, 17.98], [2.62, 0.24, 18.41], [4.36, 4.34, 18.68], [1.04, 1.37, 19.39], [1.56, 3.86, 19.61], [3.35, 0.88, 20.32], [5.09, 4.99, 20.6], [2.19, 2.4, 21.02], [3.91, 3.47, 21.3], [0.63, 1.28, 21.99], [1.12, 3.94, 22.22], [2.94, 1.75, 22.97], [4.67, 2.83, 23.21], [1.77, 0.21, 23.63], [3.48, 4.31, 23.95], [0.22, 1.37, 24.57], [0.71, 3.86, 24.81], [2.46, 0.79, 25.73], [4.31, 5.02, 25.87], [1.4, 2.47, 26.19], [3.11, 3.51, 26.69], [0.08, 1.22, 27.15], [4.32, 3.46, 39.32], [4.32, 0.74, 39.32], [1.76, 2.09, 39.45], [1.77, 4.7, 38.28], [0.48, 2.09, 36.87], [3.04, 2.09, 36.87], [4.33, 4.69, 36.8], [1.77, 4.7, 35.6], [4.31, 3.4, 34.25], [4.31, 0.79, 34.25], [1.75, 2.1, 34.25], [1.78, 4.7, 32.97], [0.51, 2.07, 31.63], [3.06, 2.08, 31.71], [4.36, 4.62, 31.61], [1.8, 4.78, 30.33], [4.3, 3.47, 28.6], [4.35, 0.78, 29.1], [1.82, 2.27, 29.15], [1.72, 4.94, 27.76]], "largest_force_eV_per_A": 0.037}, "notes_on_the_results": {"warnings": ["HfZrO₄'s bare levels, and so the dipole, are those of its partly filled plane, and may be far from a real surface's. So may the line-up, where the crystals hardly bond."]}, "run_times": ["structure search with the learned potential PET-MAD and D3 (68 atoms): 154 s on 16 vCPUs (AMD EPYC).", "r²SCAN+rVV10 potentials and edges of a bulk crystal in our DFT code (12 atoms): 6 s on 16 vCPUs (AMD EPYC).", "HSE06 band edges of a bulk crystal in our DFT code (12 atoms): 9 s on 16 vCPUs (AMD EPYC).", "r²SCAN+rVV10 relaxation of a slab in our DFT code, 7 runs (20 to 68 atoms): 44 to 343 s each on 16 vCPUs (AMD EPYC, Intel Xeon).", "r²SCAN+rVV10 single point of a slab in our DFT code, 7 runs (20 to 68 atoms): 31 to 133 s each on 16 vCPUs (AMD EPYC, Intel Xeon)."]}